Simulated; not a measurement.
{"formula": "RaSr2Te3", "space_group": "P-3m1", "property": "Bader charges", "method": {"name": "r²SCAN+rVV10, with Bader's analysis of the density", "program": "our DFT code", "known_error": "In our tests on over 100 crystals, our DFT code's and VASP's mean charges of an element differed by 0.01 e in the median, and by about 0.3 e at most, in perchlorates, where our DFT code's match a calculation with all the electrons."}, "notes": ["A Bader charge is not an oxidation state: in a salt it's usually smaller, and in an alloy it also counts how the atoms share the space.", "Our own script averages the atoms' charges, and gives any maximum of the density on a bond between two like atoms of a non-metal or metalloid to those atoms.", "The values leave out spin–orbit coupling.", "The remaining notes are on the crystal's structure and ground state.", "Nearly all the compounds of Ra from which the hull is built are copies of like elements' compounds, so a missing competing phase is likelier than usual.", "The gap in r²SCAN+rVV10 is typically 20 to 30% too narrow, by our tests.", "With spin–orbit coupling a gap in r²SCAN+rVV10 is usually too narrow, so it needn't be nearer the real one than the gap without."], "values": {"mean_charges_e": {"Ra": 1.43, "Sr": 1.49, "Te": -1.47}, "mean_basin_volumes_Å3": {"Ra": 33.6, "Sr": 21.1, "Te": 55.1}}, "structure": {"cell": {"a": 4.835, "c": 11.899}, "sites": [["Ra", "1a", 0, 0, 0], ["Sr", "2d", "1/3", "2/3", 0.342], ["Te", "1b", 0, 0, 0.5], ["Te", "2d", "1/3", "2/3", 0.8152]], "relaxed_in": "r²SCAN+rVV10", "starting_structure": "a guess, made by putting other elements into another crystal's structure, with its cell estimated from like compounds, by learned potentials and a fit to DFT's volumes"}, "ground_state": {"method": "r²SCAN+rVV10", "program": "our DFT code", "energy_above_hull_meV_per_atom": 15, "magnetic_order": "none"}, "run_times": {"this_property": ["Our DFT code, r²SCAN+rVV10 single point with Bader charges (6 atoms, 243 k-points): 27 s on 4 vCPUs (Intel Xeon)."]}}